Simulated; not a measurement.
{"reaction": "RuH2(PF3)3 + CH3CH2I → RuH2(C2H5)I(PF3)3", "what": "Oxidative addition in the gas: the metal inserts into the C–I bond of CH3CH2I.", "about": "One reaction of two uncharged molecules in the gas. The first is a precursor for atomic layer or chemical vapour deposition, a fragment of one or the product of its earlier exchanges, and the other a co-reactant, etchant, by-product or radical that it may meet. Such reactions run where doses overlap, and are only analogues of those on a surface. The reaction was listed by rule, so the same pair may react faster in another way, and its molecules may never have been made. Each is taken as a monomer, though some, such as BH3 and many of Al's, dimerise. Formulas show which atoms are joined, and no multiple bonds.", "method": {"program": "PySCF 2.15.1, in Gaussian basis sets with density fitting. Elements beyond Kr have scalar-relativistic core potentials, and lighter ones no relativity.", "search": "The learned potential OrbMol-v2 searched each molecule's shapes, conformers and spins. It sought the path from random guesses with the bonds half made, and by drawing the free molecules together, and followed each saddle down on both sides. Isomers of one complex are taken to interconvert freely.", "structures": "The lowest few forms of each molecule and the lowest path's saddles were relaxed in ωB97X-D3(BJ), in def2-TZVP with def2-SVP on C and H. So were that path's intermediates, and the reactants' complex and the deepest one where the potential binds them by over 34 kJ/mol, in one whole spin. That functional also gave the harmonic vibrations (by finite differences), the dipoles, the Mayer bond orders and the Hirshfeld charges, whose free atoms are spherical, spin-restricted Hartree–Fock ones.", "energies": "Single points on those structures in def2-TZVPD, with no counterpoise correction. ωB97M-V is the main method, and each molecule has the spin that is lowest in it. Open shells are unrestricted, and so is a singlet saddle, pair's complex or molecule with a partly filled d shell, where ωB97X-D3(BJ) finds that lower. Those states were tested for stability only in that functional, from which the others start. The d⁰ molecules of Cr, Ru and Os were tested too, unless a doubt says otherwise, but are taken as open shells only where all four functionals prefer that by 8 kJ/mol or more, since exact exchange favours it. Other singlet molecules are restricted and untested. r²SCAN has no exact exchange, and usually puts barriers too low. Spin–orbit coupling is left out, but for the levels of free O, OH and halogen atoms, which are from separate first-order PBE0 runs in our DFT code.", "thermal_terms": "Ideal gases at 1 bar, of rigid rotors with unscaled harmonic vibrations, each in one conformer. The entropy of modes under about 100 cm⁻¹ is damped by Grimme's formula. All the methods share these terms.", "rates": "Transition-state theory from the free reactants over each saddle, with Eckart's tunnelling. That is in series with their meeting, as hard spheres 5 Å across, and with the products' parting, by detailed balance with such a meeting (or for a single product, with its falling apart at kT/h). They're forward rates, in the limit of high pressure, with any complex in a steady state. An error of 10 kJ/mol changes one eightfold at 300 °C. The shared entropies' error can be tenfold too, and isn't in the spread."}, "known_errors": ["Against measurements on small molecules, ωB97M-V missed three of our five marks. Its reaction enthalpies are off by 7 kJ/mol on average (8%) in 27 cases with no transition metal, which passed, and by 20 (24%) in 14 with one, which missed. Its 16 rates of abstraction are off threefold on average, which passed. Its 12 other rates are off twentyfold, and their changes between like cases by 106%, which missed. The worst are its only two of transition metals: Ti(NMe2)4 with NH3 is ten million times too slow, for no known reason, and Fe(CO)4 with H2, which changes spin, 20,000 times too fast. Its 20 activation energies are off by 7 kJ/mol (42%), which missed. In that order CCSD(T), which lacks that Ti case, is off by 6%, 16%, elevenfold, eightfold and 21%. Four more cases have no calculated rate. Nearly all the rates are of silanes and germanes, and none is of Mo, W, Ru, Rh or Ir, nor of an exchange between centres, a silylation, an addition to an oxo or a transfer of O.", "In 47 random cases with a rate, most of them small, a separate search from other random starts gave one over ten times higher in 1 (2%), by 300,000 times, and over ten times lower in 2.", "DFT refines only the potential's lowest saddle for a stage, unless that fails. "], "molecules": {"RuH2(PF3)3": {"spin": "singlet", "charges_e": ["Ru +0.06"], "dipole_D": 1.02, "symmetry_number": 1}, "CH3CH2I": {"spin": "singlet", "reacting_bonds": ["C–I 2.13 Å, order 1.03"], "charges_e": ["C -0.08"], "dipole_D": 1.91, "symmetry_number": 1}, "RuH2(C2H5)I(PF3)3": {"spin": "singlet", "reacting_bonds": ["Ru–C 2.21 Å, order 0.85", "Ru–I 2.70 Å, order 0.78"], "charges_e": ["Ru +0.09"], "dipole_D": 2.67, "symmetry_number": 1}}, "the_parted_bond_in_the_product": "C–I 3.47 Å, order 0.00", "reaction_enthalpy_at_298_K_kJ_mol": {"ωB97M-V": -52.7, "PW6B95-D3(BJ)": -47.3, "PBE0-D3(BJ)": -54.3, "r²SCAN-D4": -60.8, "range": "13.5 kJ/mol, 25% of their mean size", "signs": "agree"}, "of_which_zero_point_kJ_mol": 6.5, "reaction_entropy_at_298_K_J_mol_K": -201.3, "ωB97M-V_reaction_free_energy_at_1_bar_kJ_mol": {"100 °C": 23.1, "200 °C": 44.1, "300 °C": 65.0, "400 °C": 85.8}, "paths": [{"whole_spin": "singlet", "tries": 128, "path": "The lowest found. A lower one may exist.", "stages": [{"imaginary_mode_cm-1": "366i", "enthalpy_over_the_free_reactants_at_298_K_kJ_mol": {"ωB97M-V": 70.1, "PW6B95-D3(BJ)": 61.1, "PBE0-D3(BJ)": 62.4, "r²SCAN-D4": 52.7, "range": "17.4 kJ/mol, 28% of their mean size", "signs": "agree"}, "of_which_zero_point_kJ_mol": 1.7, "entropy_at_298_K_J_mol_K": -199.4, "parting": ["C–I 2.64 Å, order 0.52"], "forming": ["Ru–C 2.77 Å, order 0.34", "Ru–I 2.75 Å, order 0.62"], "charge_on_the_first_reactants_atoms_e": -0.08, "structure_Å": "Ru 0.00 0.00 0.00; F -1.46 -2.18 2.03; P -1.37 -1.66 0.56; F -1.22 -3.02 -0.16; F -2.89 -1.44 0.31; F -0.25 2.78 1.72; P -0.65 1.26 1.70; F -2.19 1.44 1.91; F -0.27 0.93 3.19; F 1.38 2.74 -1.23; P 0.89 1.27 -1.53; F 2.18 0.79 -2.28; F 0.02 1.59 -2.78; H 0.18 -0.82 -1.40; H -1.31 0.53 -0.71; C 3.75 0.71 0.68; H 3.76 0.67 -0.41; H 4.32 -0.14 1.07; H 4.24 1.66 0.98; C 2.35 0.77 1.24; H 1.86 1.71 0.99; H 2.24 0.52 2.29; I 1.90 -1.80 0.86"}], "lowest_complexes_found": [{"what": "the reactants' complex", "enthalpy_over_the_free_reactants_at_298_K_kJ_mol": {"ωB97M-V": -114.2, "PW6B95-D3(BJ)": -109.3, "PBE0-D3(BJ)": -113.3, "r²SCAN-D4": -109.8, "range": "4.9 kJ/mol, 4% of their mean size", "signs": "agree"}, "entropy_at_298_K_J_mol_K": -182.9, "parting": ["C–I 2.13 Å, order 1.00"], "forming": ["Ru–C 3.79 Å, order 0.00", "Ru–I 2.69 Å, order 0.61"], "charge_on_the_first_reactants_atoms_e": -0.22}]}], "rates": {"°C": [100, 200, 300, 400], "log10_rate_constant_cm3_per_molecule_and_s": {"ωB97M-V": [-26.7, -24.5, -23.0, -22.0], "PW6B95-D3(BJ)": [-25.4, -23.5, -22.2, -21.3], "PBE0-D3(BJ)": [-25.6, -23.6, -22.3, -21.4], "r²SCAN-D4": [-24.3, -22.6, -21.5, -20.6], "range": [2.4, 1.9, 1.5, 1.4]}, "ωB97M-V_log10_chance_per_collision": [-17.0, -14.9, -13.5, -12.4], "ωB97M-V_limited_at_300_°C_by": "a saddle", "ωB97M-V_tunnelling_factor_at_the_highest_saddle": [1.1, 1.1, 1.0, 1.0]}, "doubts": ["A single product has to lose its energy in collisions, so at a reactor's low pressure the rate can be far lower, or the product may fall apart in another way.", "Only side-on paths were sought, and none by attack on the carbon's back or by radicals.", "Some of these results are doubtful; see the notes after them."], "notes_on_the_results": {"doubts": ["In ωB97X-D3(BJ) RuH2(C2H5)I(PF3)3 has a singlet form at least 132 kJ/mol lower, in which a new C–H bond has formed, so it may not last."]}, "run_times": ["search over shapes, conformers and spins, with the learned potential OrbMol-v2, 3 runs (8 to 23 atoms): 19 to 97 s each on 4 vCPUs (AMD EPYC, Intel Xeon).", "ωB97X-D3(BJ) relaxations and vibrations, and single points in four functionals, in PySCF, 2 runs (15 to 23 atoms): 2,512 to 14,228 s each on 32 vCPUs (AMD EPYC, Intel Xeon).", "ωB97X-D3(BJ) relaxations and vibrations, and single points in four functionals, in PySCF (8 atoms): 100 s on 4 vCPUs (AMD EPYC).", "search for a reaction's path, with the learned potential OrbMol-v2, 2 runs (23 atoms): 523 to 755 s each on 16 vCPUs (AMD EPYC, Intel Xeon).", "ωB97X-D3(BJ) saddle search and vibrations, and single points in four functionals, in PySCF (23 atoms): 4,139 s on 32 vCPUs (AMD EPYC).", "ωB97X-D3(BJ) relaxation of a complex, its vibrations, and single points in four functionals, in PySCF (23 atoms): 6,322 s on 32 vCPUs (AMD EPYC)."]}